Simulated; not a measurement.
{"formula": "Ra2PCl", "space_group": "R-3m", "property": "effective masses", "method": {"name": "r²SCAN+rVV10 without spin–orbit coupling or phonons, as the bare bands' conductivity masses, averaged over each edge's carriers at 300 K", "program": "The DFT code and BoltzTraP2 26.3.1"}, "notes": ["A carrier's mass is the harmonic mean over directions.", "The distance to the next band is the least at one k-point, among the states within 0.1 eV of the edge.", "Spin–orbit coupling on its heavy atoms can change the masses markedly.", "Coordinates of k are in the reciprocal axes of the conventional cell.", "The remaining notes are on the crystal's structure and ground state.", "Nearly all the compounds of Ra from which the hull is built are copies of like elements' compounds, so a missing competing phase is likelier than usual.", "The gap in r²SCAN+rVV10 is typically 20 to 30% too narrow, by our tests.", "With spin–orbit coupling a gap in r²SCAN+rVV10 is usually too narrow, so it needn't be nearer the real one than the gap without."], "caution": "Some of these results are doubtful; see the notes after them.", "values": {"electron_mass_mₑ": 0.49, "electron_masses_by_direction_mₑ": {"in the ab plane": 0.5, "along c": 0.47}, "electron_density_of_states_mass_mₑ": 1.1, "effective_density_of_conduction_states_at_300_K_per_cm3": 3.1e+19, "conduction_bottom_at": "zone-boundary point k = (0, 0.5, 1)", "distance_to_the_next_conduction_band_eV": 2.17, "hole_mass_mₑ": 6.4, "hole_masses_by_direction_mₑ": {"in the ab plane": 5.0, "along c": 15}, "hole_density_of_states_mass_mₑ": 16, "effective_density_of_valence_states_at_300_K_per_cm3": 1.6e+21, "valence_top_at": "zone-boundary point k = (0, 0.5, 1)", "distance_to_the_next_valence_band_eV": 0.0}, "structure": {"cell": {"a": 4.79, "c": 22.999}, "sites": [["Ra", "6c", 0, 0, 0.2578], ["P", "3a", 0, 0, 0], ["Cl", "3b", 0, 0, 0.5]], "relaxed_in": "r²SCAN+rVV10", "starting_structure": "a guess, made by putting other elements into another crystal's structure, with its cell estimated from like compounds, by learned potentials and a fit to DFT's volumes"}, "ground_state": {"method": "r²SCAN+rVV10", "program": "dft", "energy_above_hull_meV_per_atom": 0, "magnetic_order": "none"}, "notes_on_the_results": {"notes": ["Two bands meet at the valence top, to within 5 meV."], "on_the_method": {"known_error": "We have no test on bands as narrow as its holes', whose masses depend strongly on the functional, and whose real carriers often hop as small polarons, while in our tests the electrons' masses of 12 semiconductors were 8% off HSE06's."}}, "run_times": {"this_property": ["r²SCAN+rVV10 single point with band energies, 3 runs (4 atoms, 64 k-points): from 19 s (bands at 78 k-points) to 51 s (bands at 254 k-points) on 4 vCPUs (Intel Xeon), summing to 98 s.", "r²SCAN+rVV10 single point with band energies, 3 runs (4 atoms, 64 k-points): from 10 s (bands at 320 k-points) to 17 s (bands at 268 k-points) on 16 vCPUs (Intel Xeon), summing to 41 s.", "BoltzTraP2, band interpolation and Boltzmann transport (4 atoms, 4 bands, 620 irreducible k-points): 24 s on 4 vCPUs (AMD EPYC).", "Together these used 19 vCPU-minutes."]}}